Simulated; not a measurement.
{"material": "Fd-3m PrPt₂(100) on R-3m KPrS₂(10-14)", "family": "metals on semiconductors and insulators", "design": {"substrate": "KPrS2", "film": "PrPt2", "fit": 1}, "method": "One abrupt interface between two stoichiometric slabs in vacuum, at 0 K, with the film strained to the substrate. Indices are on the axes of each space group's standard setting. Each crystal was relaxed beforehand in r²SCAN+rVV10 in VASP. The learned potential PET-MAD ranked its faces and endings, and with D3 chose the arrangement, and but for magnetic metals and some other magnets set the film's thinning and inner displacements and each slab's far face, which DFT holds as they are. r²SCAN+rVV10 in our DFT code (PAW, 480 eV, dipole correction) relaxed up to 6 Å on each side of the interface, and the same atoms of each slab alone, for up to three pairs of endings. The values are those of the pair with the highest work of separation less the cost of its two cuts, which is the potential's less what the bare slabs gain in DFT. Band edges are those of the unstrained bulk crystals in HSE06, plus any spin–orbit shift from r²SCAN in VASP, lined up by the atoms' potentials in each slab's middle, and followed to the interface along any field there.", "check_against_measurements": {"summary": "The barriers were compared with published measurements on 249 pairs, whatever face was measured and with a pair's two barriers related by its measured gap, and were 0.45 eV off for electrons and 0.53 for holes (root mean square), with the largest misses on wide gaps. Their differences between two substrates under one metal beat predicting none, though for electrons only narrowly without the gaps of over 5 eV, but those between two metals on one substrate didn't: they were 0.44 eV off against 0.38, though 70% of those measured at 0.2 eV or more had the right sign. The works were compared with those of 62 pairs, mostly from liquid drops on ceramics or glass and then raised by 28% (the median by which the solid metals' calculated surface energies exceed their liquids' measured surface tensions), and were 0.76 J/m² too high on average, most of all on nitrides, SiC and diamond, and their differences were worse than predicting none (1.04 against 0.54 J/m²). The dipole is unchecked. Where two metals' barriers were calculated to differ by 0.65 eV or more, the measured difference was typically a third of that, so a ranking of metals is the calculation's, and may not hold in real contacts. The 25 electron barriers that were calculated at 0.6 eV or less, with 1.5 eV or more for holes, were 0.5 eV too low on average. About a fifth of the library was added after this comparison: most of its magnets, ordered alloys and semimetals, every crystal of over 24 atoms, and those with Pr, Nd or a noble gas. Eleven electron barriers with those metals, seven of them Cr's, were then 0.77 eV off, or 0.43 without Cr on BN, which was 2.2 eV too low. Three more were stopped unfinished.", "properties": {"electron barrier": {"bar": "missed, with an error in a change of substrate of 0.63 eV, against a bar of 0.40 and 1.31 for predicting no change", "least_change_taken_as_resolved": "0.65 eV"}, "hole barrier": {"bar": "missed, with an error in a change of substrate of 0.80 eV, against a bar of 0.40 and 1.71 for predicting no change", "least_change_taken_as_resolved": "0.8 eV"}}, "failed": {"a barrier's change between two metals on one substrate": "an error of 0.44 eV, against a bar of 0.40 and 0.38 for predicting no change", "work of separation": "an error in a change of 1.04 J/m², against a bar of 0.45 and 0.54 for predicting no change"}}, "known_limit": "Against measurements of liquid metals on crystals with a gap, this method's works of separation did worse than predicting no change. They are those of ideal, clean faces, and can be many times the measured ones, above all on diamond, SiC and nitrides.", "warnings": ["The 4f electrons of Pr are held in the core, as for a trivalent atom, by pslibrary's PAW files with an added f projector that was set by agreement with VASP.", "In real KPrS₂, 4f levels can lie inside this gap, which may then be narrower, and neither code has them.", "Nothing tests how far the two crystals would react in time, or whether this interface could be grown. Other faces, endings or oxygen contents can give very different values."], "caution": "Some of these results are doubtful; see the notes after them.", "substrate": {"formula": "KPrS2", "space_group": "R-3m", "lattice_lengths_A": [4.207, 4.207, 21.896], "face": "(10-14)", "cells_in_the_ending": 1, "outer_planes_before_relaxing": "KPrS, S at 0.3 Å", "on_the_relaxed_bare_face": "each element's outermost atom lies at a depth of 0.0 Å for S, 0.0 Å for K and 0.3 Å for Pr", "hse06_gap_eV": 3.08, "r2scan_rvv10_gap_without_spin_orbit_coupling_eV": 2.54, "spin_orbit_coupling_included": true, "bare_ionisation_energy_eV": 5.4, "bare_electron_affinity_eV": 2.32}, "film": {"formula": "PrPt2", "space_group": "Fd-3m", "lattice_lengths_A": [7.769, 7.769, 7.769], "face": "(100)", "cells_in_the_ending": 1, "outer_planes_before_relaxing": "Pt₂, Pr at 1.0 Å, Pt₂ at 1.9 Å, Pr at 2.9 Å", "on_the_relaxed_bare_face": "each element's outermost atom lies at a depth of 0.0 Å for Pt and 0.5 Å for Pr", "note": "The lattice lengths are the unstrained crystal's, and the bare levels the strained film's.", "bare_work_function_eV": 4.26}, "fit": "5 cells of PrPt₂(100) on 4 of KPrS₂(10-14), with [031] along [4-40-1], in 147.6 Å² and 186 atoms; the film is strained by +0.9% and −3.1% in the plane and +1.6% along its normal", "values": {"electron_barrier_eV": 0.61, "hole_barrier_eV": 2.47, "work_of_separation_J_per_m2": 1.04, "shortest_distance_across_A": 2.4, "interface_dipole_eV": 1.33}, "standard_errors": {"work_of_separation_J_per_m2": 0.04, "electron_barrier_eV": 0.06, "hole_barrier_eV": 0.06, "interface_dipole_eV": 0.77, "shortest_distance_across_A": 0.19}, "definitions": {"electron_barrier_eV": "The substrate's conduction edge less the Fermi level.", "hole_barrier_eV": "The Fermi level less the substrate's valence edge.", "work_of_separation_J_per_m2": "The energy to part the interface into two relaxed slabs, with the film still strained.", "shortest_distance_across_A": "The shortest distance between an atom of the substrate and one of the film.", "interface_dipole_eV": "How far joining raises the film's levels against the substrate's, from where a common vacuum level puts them.", "standard_errors": "Rough allowances for tied endings, a field in a slab, charge in r²SCAN's bands or a semimetal's gap on the k-mesh. They aren't statistical, and leave out the method's own error."}, "search": ["the learned potential PET-MAD, with D3's dispersion, relaxed 32 placings of 3 pairs of endings, and has a work of separation of 1.15 J/m² for this one", "KPrS₂ ends, before relaxing and in one cell of its face, in KPrS, S at 0.3 Å", "PrPt₂ ends, before relaxing and in one cell of its face, in Pt₂, Pr at 1.0 Å, Pt₂ at 1.9 Å, Pr at 2.9 Å", "the potential has no spin, and was given La in place of Pr"], "other_endings": ["in the same DFT with PrPt₂ ending in Pt, Pr at 1.0 Å, Pt₂ at 1.9 Å, Pr at 2.9 Å (the cut goes through a plane of Pt₂, and leaves it partly filled, with Pt), which ranks 0.02 J/m² behind: electron barrier 0.49 eV, hole barrier 2.58 eV, dipole +0.58 eV and work of separation 1.11 J/m², with a bare work function of 3.39 eV for PrPt₂ and Pt–S nearest across (its joined cell's furthest atom, of Pt, moved 2.76 Å; less sure, for a rearranged joined cell and a rearranged bare slab)", "in the same DFT with PrPt₂ ending in Pr, Pt₂ at 1.0 Å, Pr at 1.9 Å, Pt₂ at 2.9 Å, which ranks 0.03 J/m² behind: electron barrier 0.56 eV, hole barrier 2.52 eV, dipole −0.21 eV and work of separation 0.97 J/m², with a bare work function of 2.67 eV for PrPt₂ and Pr–S nearest across (its joined cell's furthest atom, of Pr, moved 2.85 Å; less sure, for a rearranged joined cell and a rearranged bare slab)", "another pair of endings ties with the first, in this ranking or in the potential's alone, so its values could have come first"], "bonding": "shortest distance across 2.40 Å (Pt–S, the film's atom first); contacts within 1.17 times their covalent radii and 0.7 Å of both atoms' shortest: Pt–S 2.7 per nm² at 2.40–2.53 Å, Pr–S 3.4 per nm² at 2.76–3.17 Å, Pt–Pr 2.7 per nm² at 2.86–3.23 Å, Pt–K 1.4 per nm² at 3.09–3.17 Å, Pr–K 0.7 per nm² at 3.57 Å", "structure": {"cell_A": [[8.415, 8.768, 0.0], [-8.415, 8.768, 0.0], [0.0, 0.0, 43.2]], "symbols": "S K Pr S S K Pr S S K Pr S S K Pr S S K Pr S S K Pr S S K Pr S S K Pr S S K Pr S S K Pr S S K Pr S S K Pr S S K Pr S S K Pr S S K Pr S S K Pr S S K Pr S S K Pr S S K Pr S S K Pr S S K Pr S S K Pr S S K Pr S S K Pr S Pr Pt Pt Pr Pt Pt Pr Pt Pt Pr Pt Pt Pr Pt Pt Pr Pt Pt Pr Pt Pt Pr Pt Pt Pr Pt Pt Pr Pt Pt Pr Pt Pt Pr Pt Pt Pr Pt Pt Pr Pt Pt Pr Pt Pt Pr Pt Pt Pr Pt Pt Pr Pt Pt Pr Pt Pt Pr Pt Pt Pr Pt Pt Pr Pt Pt Pr Pt Pt Pr Pt Pt Pr Pt Pt Pr Pt Pt Pr Pt Pt Pr Pt Pt Pr Pt Pt Pr Pt Pt", "substrate_atoms": 96, "positions_from_the_learned_potential_A": [[0.0, 9.79, 7.13], [6.31, 7.36, 7.2], [-2.1, 11.63, 7.38], [4.21, 4.88, 7.42], [-2.1, 11.8, 10.19], [-0.0, 9.4, 10.3], [-0.0, 13.82, 10.29], [6.31, 7.01, 10.45], [-0.0, 13.9, 13.21], [-2.1, 11.48, 13.37], [6.31, 7.09, 13.37], [-4.21, 9.06, 13.52], [6.31, 7.15, 16.25], [-0.0, 13.5, 16.4], [-0.0, 9.11, 16.4], [-2.1, 11.07, 16.56], [-0.03, 9.18, 19.32], [6.32, 6.76, 19.42], [-2.08, 11.24, 19.48], [4.19, 4.41, 19.82], [-1.94, 11.38, 22.48], [-3.87, 8.89, 22.28], [-4.12, 13.2, 22.77], [-2.07, 15.22, 22.53], [-4.21, 9.79, 7.13], [2.11, 7.36, 7.2], [2.1, 2.86, 7.38], [-0.0, 4.88, 7.42], [2.1, 3.03, 10.19], [-4.21, 9.4, 10.3], [4.21, 5.05, 10.29], [2.1, 7.01, 10.45], [4.21, 5.13, 13.21], [2.1, 2.71, 13.37], [2.1, 7.09, 13.37], [0.0, 0.29, 13.52], [2.1, 7.15, 16.25], [4.21, 4.73, 16.4], [-4.21, 9.11, 16.4], [2.1, 2.31, 16.56], [-4.15, 9.23, 19.27], [2.08, 6.76, 19.47], [2.13, 2.38, 19.52], [0.02, 4.33, 19.78], [2.19, 2.36, 22.39], [8.19, 8.96, 22.46], [-0.09, 4.2, 22.7], [2.07, 6.33, 23.41], [4.21, 9.79, 7.13], [-6.31, 7.36, 7.2], [2.1, 11.63, 7.38], [-0.0, 13.65, 7.42], [2.1, 11.8, 10.19], [4.21, 9.4, 10.3], [-4.21, 5.05, 10.29], [-6.32, 7.01, 10.45], [-4.21, 5.13, 13.21], [2.1, 11.48, 13.37], [-6.31, 7.09, 13.37], [0.0, 9.06, 13.52], [-6.31, 7.15, 16.25], [-4.21, 4.73, 16.4], [4.21, 9.11, 16.4], [2.1, 11.07, 16.56], [4.2, 9.15, 19.31], [-6.29, 6.81, 19.28], [2.1, 11.14, 19.44], [0.04, 13.16, 19.55], [2.11, 11.11, 22.38], [-0.07, 8.79, 22.41], [0.11, 13.43, 22.48], [-6.24, 6.72, 22.26], [0.0, 1.02, 7.13], [-2.1, 7.36, 7.2], [-2.1, 2.86, 7.38], [-4.21, 4.88, 7.42], [-2.1, 3.03, 10.19], [-0.0, 0.63, 10.3], [-0.0, 5.05, 10.29], [-2.11, 7.01, 10.45], [-0.0, 5.13, 13.21], [-2.1, 2.71, 13.37], [-2.1, 7.09, 13.37], [4.21, 9.06, 13.52], [-2.1, 7.15, 16.25], [-0.0, 4.73, 16.4], [-0.0, 0.35, 16.4], [-2.1, 2.31, 16.56], [-0.01, 0.44, 19.32], [-2.09, 6.73, 19.43], [-2.12, 2.39, 19.48], [4.19, 13.11, 19.53], [-2.31, 2.45, 22.45], [4.26, 8.67, 22.39], [-4.29, 4.52, 22.43], [-2.04, 6.3, 22.57], [3.84, 12.71, 36.07], [1.37, 12.04, 35.01], [2.31, 14.77, 35.04], [-3.18, 6.4, 34.06], [2.97, 13.02, 32.98], [-2.92, 3.4, 33.2], [-5.73, 7.28, 32.02], [-3.63, 5.1, 31.08], [3.95, 11.24, 31.08], [1.75, 13.42, 30.03], [-1.95, 5.94, 29.11], [-4.47, 6.81, 29.2], [4.4, 12.52, 27.87], [1.44, 12.14, 27.18], [2.27, 14.78, 27.27], [-2.54, 6.23, 25.4], [3.32, 13.35, 25.27], [-2.74, 3.2, 24.93], [0.48, 2.19, 36.07], [6.42, 10.29, 35.01], [-1.06, 4.25, 35.04], [1.87, 4.64, 34.06], [-0.39, 2.49, 32.98], [-6.29, 10.41, 33.2], [-0.68, 5.53, 32.02], [1.42, 3.34, 31.08], [0.58, 0.71, 31.08], [-1.49, 2.9, 30.0], [3.12, 4.29, 29.07], [0.59, 5.03, 29.09], [0.83, 1.61, 27.65], [6.37, 10.37, 27.09], [-1.14, 4.22, 27.11], [1.85, 4.71, 26.07], [-0.09, 2.62, 25.15], [-5.87, 10.87, 24.71], [2.16, 7.45, 36.07], [-0.31, 6.78, 35.01], [0.62, 9.51, 35.04], [3.55, 9.9, 34.06], [1.29, 7.76, 32.98], [3.81, 6.9, 33.2], [1.0, 10.79, 32.02], [3.1, 8.6, 31.08], [2.26, 5.97, 31.08], [0.18, 8.15, 30.08], [4.79, 9.51, 29.13], [2.27, 10.41, 29.14], [2.79, 7.58, 27.89], [-0.18, 6.9, 27.27], [0.67, 9.54, 27.14], [2.76, 10.45, 25.13], [1.35, 7.84, 25.18], [3.84, 6.76, 25.12], [-1.2, 14.46, 36.07], [4.74, 5.03, 35.01], [5.67, 7.75, 35.04], [0.19, 16.92, 34.06], [-2.07, 14.77, 32.98], [0.44, 13.92, 33.2], [6.05, 9.03, 32.02], [-0.27, 15.62, 31.08], [-1.1, 12.99, 31.08], [5.2, 6.36, 29.98], [-7.0, 7.72, 29.21], [7.26, 8.57, 29.08], [-0.67, 14.68, 27.69], [-3.5, 13.83, 27.05], [5.5, 7.78, 27.03], [-6.35, 7.65, 24.86], [-2.09, 14.59, 24.87], [0.54, 13.77, 25.25], [-2.89, 9.2, 36.07], [-5.36, 8.54, 35.01], [-4.42, 11.26, 35.04], [-1.5, 11.66, 34.06], [-3.76, 9.51, 32.98], [-1.24, 8.66, 33.2], [-4.05, 12.54, 32.02], [-1.95, 10.36, 31.08], [-2.78, 7.73, 31.08], [-4.99, 10.03, 30.05], [-0.29, 11.22, 29.09], [-2.79, 12.07, 29.03], [-2.39, 9.02, 28.06], [-5.29, 8.63, 27.38], [-4.61, 11.28, 27.08], [-1.69, 11.69, 25.59], [-3.74, 9.28, 25.35], [-1.21, 8.79, 25.41]], "relaxed_positions_A": [[0.0, 9.79, 7.13], [6.31, 7.36, 7.2], [-2.1, 11.63, 7.38], [4.21, 4.88, 7.42], [-2.1, 11.8, 10.19], [-0.0, 9.4, 10.3], [-0.0, 13.82, 10.29], [6.31, 7.01, 10.45], [0.0, 13.9, 13.21], [-2.1, 11.48, 13.37], [6.31, 7.09, 13.37], [-4.21, 9.06, 13.52], [6.31, 7.15, 16.25], [0.0, 13.5, 16.4], [0.0, 9.11, 16.4], [-2.1, 11.07, 16.56], [-0.02, 9.17, 19.3], [6.33, 6.73, 19.4], [-2.08, 11.21, 19.47], [4.2, 4.36, 19.81], [-1.96, 11.3, 22.47], [-3.91, 8.82, 22.24], [-4.11, 13.13, 22.76], [-2.09, 15.15, 22.48], [-4.21, 9.79, 7.13], [2.11, 7.36, 7.2], [2.1, 2.86, 7.38], [-0.0, 4.88, 7.42], [2.1, 3.03, 10.19], [-4.21, 9.4, 10.3], [4.21, 5.05, 10.29], [2.1, 7.01, 10.45], [4.21, 5.13, 13.21], [2.1, 2.71, 13.37], [2.1, 7.09, 13.37], [0.0, 0.29, 13.52], [2.1, 7.15, 16.25], [4.21, 4.73, 16.4], [-4.21, 9.11, 16.4], [2.1, 2.31, 16.56], [-4.15, 9.21, 19.24], [2.09, 6.73, 19.47], [2.13, 2.36, 19.49], [0.03, 4.3, 19.75], [2.2, 2.29, 22.35], [8.22, 8.86, 22.39], [-0.07, 4.13, 22.66], [2.04, 6.21, 23.4], [4.21, 9.79, 7.13], [-6.31, 7.36, 7.2], [2.1, 11.63, 7.38], [-0.0, 13.65, 7.42], [2.1, 11.8, 10.19], [4.21, 9.4, 10.3], [-4.21, 5.05, 10.29], [-6.32, 7.01, 10.45], [-4.21, 5.13, 13.21], [2.1, 11.48, 13.37], [-6.31, 7.09, 13.37], [0.0, 9.06, 13.52], [-6.31, 7.15, 16.25], [-4.21, 4.73, 16.4], [4.21, 9.11, 16.4], [2.1, 11.07, 16.56], [4.2, 9.14, 19.28], [-6.3, 6.77, 19.28], [2.1, 11.12, 19.43], [0.04, 13.1, 19.56], [2.12, 11.1, 22.38], [-0.05, 8.74, 22.4], [0.07, 13.37, 22.48], [-6.23, 6.57, 22.24], [0.0, 1.02, 7.13], [-2.1, 7.36, 7.2], [-2.1, 2.86, 7.38], [-4.21, 4.88, 7.42], [-2.1, 3.03, 10.19], [-0.0, 0.63, 10.3], [-0.0, 5.05, 10.29], [-2.11, 7.01, 10.45], [0.0, 5.13, 13.21], [-2.1, 2.71, 13.37], [-2.1, 7.09, 13.37], [4.21, 9.06, 13.52], [-2.1, 7.15, 16.25], [0.0, 4.73, 16.4], [0.0, 0.35, 16.4], [-2.1, 2.31, 16.56], [-0.0, 0.42, 19.27], [-2.09, 6.71, 19.43], [-2.12, 2.38, 19.43], [4.19, 13.08, 19.52], [-2.24, 2.36, 22.29], [4.27, 8.63, 22.36], [-4.23, 4.43, 22.42], [-2.01, 6.23, 22.62], [3.85, 12.72, 35.96], [1.37, 12.06, 34.89], [2.31, 14.78, 34.92], [-3.18, 6.41, 33.95], [2.97, 13.03, 32.86], [-2.92, 3.41, 33.08], [-5.73, 7.29, 31.9], [-3.63, 5.11, 30.97], [3.95, 11.25, 30.97], [1.76, 13.42, 29.97], [-1.96, 5.96, 29.02], [-4.49, 6.83, 29.11], [4.38, 12.53, 27.84], [1.45, 12.12, 27.08], [2.23, 14.79, 27.23], [-2.64, 6.24, 25.38], [3.24, 13.38, 25.24], [-2.84, 3.22, 25.08], [0.48, 2.2, 35.96], [6.42, 10.3, 34.89], [-1.06, 4.26, 34.92], [1.87, 4.65, 33.95], [-0.39, 2.51, 32.86], [-6.29, 10.42, 33.08], [-0.68, 5.54, 31.9], [1.42, 3.35, 30.97], [0.58, 0.73, 30.97], [-1.51, 2.92, 29.93], [3.1, 4.31, 28.99], [0.56, 5.08, 29.03], [0.9, 1.71, 27.72], [6.43, 10.36, 27.08], [-1.11, 4.24, 27.06], [1.84, 4.71, 26.02], [-0.17, 2.58, 25.15], [-5.95, 10.8, 24.72], [2.16, 7.46, 35.96], [-0.31, 6.8, 34.89], [0.63, 9.52, 34.92], [3.55, 9.91, 33.95], [1.29, 7.77, 32.86], [3.81, 6.92, 33.08], [1.0, 10.8, 31.9], [3.1, 8.62, 30.97], [2.27, 5.99, 30.97], [0.17, 8.18, 29.99], [4.79, 9.52, 29.03], [2.24, 10.41, 29.06], [2.77, 7.54, 27.85], [-0.2, 6.91, 27.19], [0.63, 9.54, 27.07], [2.87, 10.41, 25.13], [1.35, 7.81, 25.16], [3.84, 6.77, 25.1], [-1.2, 14.47, 35.96], [4.74, 5.04, 34.89], [5.67, 7.76, 34.92], [0.19, 16.93, 33.95], [-2.07, 14.78, 32.86], [0.44, 13.93, 33.08], [6.05, 9.05, 31.9], [-0.26, 15.63, 30.97], [-1.1, 13.0, 30.97], [5.17, 6.39, 29.93], [-6.99, 7.75, 29.13], [7.25, 8.57, 29.01], [-0.71, 14.59, 27.74], [-3.53, 13.84, 27.02], [5.5, 7.78, 26.99], [-6.39, 7.6, 24.8], [-2.11, 14.55, 24.86], [0.51, 13.82, 25.26], [-2.89, 9.21, 35.96], [-5.36, 8.55, 34.89], [-4.42, 11.27, 34.92], [-1.49, 11.67, 33.95], [-3.76, 9.52, 32.86], [-1.24, 8.67, 33.08], [-4.05, 12.55, 31.9], [-1.95, 10.37, 30.97], [-2.78, 7.74, 30.97], [-4.96, 10.03, 30.0], [-0.31, 11.26, 28.97], [-2.82, 12.08, 28.97], [-2.4, 9.03, 28.0], [-5.29, 8.62, 27.29], [-4.6, 11.29, 27.03], [-1.68, 11.69, 25.6], [-3.74, 9.33, 25.28], [-1.22, 8.74, 25.35]], "largest_force_eV_per_A": 0.055}, "notes_on_the_results": {"warnings": ["The joined cell has rearranged, moving an atom of Pr in PrPt₂ by 2.3 Å, and another search could end elsewhere."]}, "run_times": ["structure search with the learned potential PET-MAD and D3 (186 atoms): 399 s on 16 vCPUs (AMD EPYC).", "r²SCAN+rVV10 potentials and edges of a bulk crystal in our DFT code (4 atoms): 5 s on 16 vCPUs (AMD EPYC).", "HSE06 band edges of a bulk crystal in our DFT code (4 atoms): 12 s on 16 vCPUs (AMD EPYC).", "r²SCAN+rVV10 relaxation of a slab in our DFT code, 7 runs (90 to 186 atoms): 112 to 2,597 s each on 16 vCPUs (Intel Xeon).", "r²SCAN+rVV10 single point of a slab in our DFT code, 3 runs (186 atoms): 419 to 691 s each on 60 vCPUs (AMD EPYC, Intel Xeon).", "r²SCAN+rVV10 single point of a slab in our DFT code, 4 runs (90 to 96 atoms): 168 to 291 s each on 16 vCPUs (Intel Xeon)."]}